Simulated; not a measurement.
{"property": "nucleation of a metal on a surface: a small cluster, flat against heaped", "metal": "Al", "atoms": 5, "substrate": "bare TiN(100)", "series": ["Al clusters on bare TiN(100), by the number of atoms", "Clusters of 5 atoms on bare TiN(100), by the metal", "Clusters of 5 Al atoms, by the substrate"], "slab": "The slab was cut from the bulk crystal, with 4 atomic layers. The lowest 2 are held at the bulk's places. Its cell has 104 atoms. ", "method": "Plane-wave PAW DFT, with a dipole correction, a 3×3 k-mesh and 0.15 eV of Gaussian smearing, from which the energies are extrapolated to none. r²SCAN+rVV10 (cutoff 510 eV) chose the structures. RPBE (510 eV) and PBEsol (510 eV) relaxed those again wherever they give a value, with no wider search. All are on r²SCAN+rVV10's lattice. In the DFT code each final energy had a search for lower electronic states with collinear spins, which doesn't try every magnetic order. There is no spin–orbit, zero-point or thermal term, and no vibrations were calculated. The free atom is in each method's lowest state, which needn't be the real atom's.", "search": "The learned potentials PET-MAD-S v1.6.0 and PET-OMat-S v1.0.0 (with D3) and a third one relaxed 470 random, grown and altered starts, and any that split or came within 4.3 Å of its periodic image was dropped. r²SCAN+rVV10 at 450 eV on a 2×2 k-mesh shifted off Γ began to relax 17 of their low structures, and went on with 3, of which 2 had the full settings. A potential also chose some of the relaxations' steps, but every structure here ends on DFT's own forces (at most 0.06 eV/Å, or 0.08 in the other relaxed methods).", "definitions": "A cluster is heaped if an atom sits on top of others, or stands over 1.2 Å above one and clearly further from the slab, so an upright one counts. Any other is called flat, and can be tilted, puckered or even three-dimensional. Either may be a saddle. One under which a bond of the slab has parted counts apart, as reacted. Reactions, alloying and defects weren't searched for. But for their difference, the energies are of the lower of flat and heaped, and a positive binding is a gain.", "known_errors": "This method missed our own marks against measurements. In r²SCAN+rVV10, dimers' binding on metals had a median error of 47% (0.09 eV; always guessing the measured median gives 34%), too strong in 6 of 14, with the right sign in 10 of 11 changes over 0.1 eV. Lone atoms' binding, nearly all on metals, had a median error of 26% (0.53 eV; always guessing the measured median gives 15%), too strong in 21 of 26, with the right sign in 48 of 62 changes over 0.1 eV. Whether the flat cluster of six is the lower gave the observed wetting in 50 of 59 pairs, and wrongly said 'wets' in 9 and 'does not wet' in 0, while guessing that metals alone are wetted gets 50. No nitride, silica or passivated face was among these. A search of twice the effort from another seed, on 25 random pairs of this sort, ended over 0.1 eV lower for 8 of 129 structures and as much higher for 1 (by at most 1.2 eV, or 11% of that one's binding against free atoms). It found 6 forms that the first hadn't, and missed 3. With a denser mesh (and a metal one layer thicker) or a wider sheet, the binding per atom of 12 clusters of four against free atoms moved by at most 0.09 eV (2%). Heaped less flat moved by at most 0.11 eV (10% of its mean size), but for one case whose new search missed the lowest heap, by 2.0 eV.", "doubts": ["Some of these results are doubtful; see the notes after them."], "energies_eV": {"heaped less flat, for the whole cluster (positive if flat is lower)": {"r²SCAN+rVV10": 0.37, "RPBE": 0.08, "PBEsol": 0.31}, "binding per atom, against lone adatoms": {"r²SCAN+rVV10": 0.57, "RPBE": 0.57, "PBEsol": 0.63}, "binding of the last atom, against a lone adatom": {"r²SCAN+rVV10": 0.43, "RPBE": 0.46, "PBEsol": 0.55}, "energy per atom over the bulk metal": {"r²SCAN+rVV10": 0.33, "RPBE": 0.49, "PBEsol": 0.37}, "binding per atom, against free atoms": {"r²SCAN+rVV10": 3.41, "RPBE": 2.67, "PBEsol": 3.44}, "binding against two clusters, of 3 and 2 atoms": {"r²SCAN+rVV10": 0.67, "RPBE": 0.72, "PBEsol": 0.86}}, "agreement_on_the_sign": {"heaped less flat, for the whole cluster (positive if flat is lower)": "all 3 methods agree", "binding per atom, against lone adatoms": "all 3 methods agree"}, "structures_in_r²SCAN+rVV10": {"surface_cell_ang": [[10.77, 0.0], [0.0, 10.77]], "flat": {"shape": "planar", "raised_atoms": 0, "distances_between_neighbours_ang": [2.83, 2.84, 2.87, 2.88, 2.93], "each_atom's_nearest_in_the_slab_ang": ["N 1.94", "N 1.97", "N 1.95", "N 1.96", "N 1.96"], "heights_over_the_clean_slab's_highest_atom_but_H_ang": [1.86, 1.9, 1.89, 1.92, 1.91], "largest_move_of_a_slab_atom_but_H_ang": 0.13, "bader_charge_e": 1.98, "atoms'_Hirshfeld_moments_muB": [0.0, 0.0, 0.0, 0.0, 0.0], "moment_of_the_cell_muB": 0.0, "work_function_eV": 4.08, "binding_within_the_cluster_lifted_off_and_frozen_eV": 7.5, "binding_of_that_frozen_cluster_to_the_slab_eV": 9.56, "distance_to_its_periodic_image_ang": 4.4, "atoms_from_its_middle_ang": ["Al 0.58 -1.14 -0.04", "Al -1.73 0.55 0.00", "Al -0.13 2.89 -0.01", "Al -0.93 -3.59 0.02", "Al 2.21 1.29 0.02"], "nearest_slab_atoms_ang": ["N 0.68 -1.16 -1.98", "N -0.14 2.98 -1.96", "N -0.95 -3.62 -1.93", "N 2.33 1.32 -1.94", "N -1.81 0.52 -1.96", "Ti 0.26 0.92 -2.04", "Ti -1.49 -1.58 -1.98", "Ti -0.56 -5.71 -1.92", "Ti -2.30 2.63 -1.99", "Ti 1.18 -3.27 -1.99", "Ti 2.84 -0.79 -1.99", "Ti 1.99 3.49 -1.99", "Ti -3.09 -4.07 -1.98", "Ti -3.92 0.09 -1.99", "Ti 4.45 1.76 -1.98"]}, "heaped": {"shape": "three-dimensional", "raised_atoms": 1, "distances_between_neighbours_ang": [2.65, 2.65, 2.65, 2.65, 3.0, 3.0, 3.0, 3.0], "each_atom's_nearest_in_the_slab_ang": ["N 1.95", "N 1.95", "N 1.95", "N 1.95", "Ti 3.55"], "heights_over_the_clean_slab's_highest_atom_but_H_ang": [1.9, 1.9, 1.9, 1.9, 3.49], "largest_move_of_a_slab_atom_but_H_ang": 0.13, "bader_charge_e": 1.57, "atoms'_Hirshfeld_moments_muB": [0.0, 0.0, 0.0, 0.0, 0.0], "moment_of_the_cell_muB": 0.0, "work_function_eV": 4.22, "binding_within_the_cluster_lifted_off_and_frozen_eV": 8.78, "binding_of_that_frozen_cluster_to_the_slab_eV": 7.91, "distance_to_its_periodic_image_ang": 6.7, "atoms_from_its_middle_ang": ["Al -0.42 2.08 -0.32", "Al 0.42 -2.08 -0.32", "Al 2.08 0.42 -0.32", "Al -2.08 -0.42 -0.32", "Al 0.00 0.00 1.27"], "nearest_slab_atoms_ang": ["N 2.06 0.41 -2.27", "N 0.41 -2.06 -2.27", "N -0.41 2.06 -2.27", "N -2.06 -0.41 -2.27", "Ti 0.00 0.00 -2.28", "Ti -4.19 -0.84 -2.29", "Ti 0.84 -4.19 -2.29", "Ti -0.84 4.19 -2.29", "Ti 4.19 0.84 -2.29", "Ti -2.58 1.72 -2.31", "Ti -1.72 -2.58 -2.31", "Ti 1.72 2.58 -2.31", "Ti 2.58 -1.72 -2.31"]}}, "lone_adatom": {"binding_against_the_free_atom_eV": {"r²SCAN+rVV10": 2.85, "RPBE": 2.09, "PBEsol": 2.81}, "in_r²SCAN+rVV10": {"each_atom's_nearest_in_the_slab_ang": ["N 1.91"], "heights_over_the_clean_slab's_highest_atom_but_H_ang": [1.85], "largest_move_of_a_slab_atom_but_H_ang": 0.09, "bader_charge_e": 0.39, "atoms'_Hirshfeld_moments_muB": [0.0], "moment_of_the_cell_muB": 0.0, "work_function_eV": 3.47}}, "free_atom's_unpaired_electrons": {"r²SCAN+rVV10": 1.0, "RPBE": 1.0, "PBEsol": 1.0}, "bulk_metal_cohesive_energy_eV": {"r²SCAN+rVV10": 3.74, "RPBE": 3.16, "PBEsol": 3.81}, "clean_slab_in_r²SCAN+rVV10": {"work_function_eV": 2.77}, "other_runs": "Those of the lone adatom, the clean slab and the other references are in this pair's record of two atoms, and each smaller cluster's in its own.", "notes_on_the_results": {"doubts": ["With 5 Al a learned potential gave a lower structure that came too near its periodic image, such as an endless chain, so a larger cell may hold a lower and longer shape."]}, "run_times": ["relaxations with a learned potential, and not DFT, 5 runs (109 atoms): 1 to 22 s each on one shared H100.", "search for a cluster's structures on the learned potential PET-MAD-S v1.6.0 (109 atoms): 447 s on 8 vCPUs (Intel Xeon).", "search for a cluster's structures on the learned potential PET-OMat-S v1.0.0 (109 atoms): 255 s on 8 vCPUs (Intel Xeon).", "r²SCAN+rVV10 points of a first look at a cluster, in the DFT code, 8 runs (109 atoms): 71 to 127 s each on 8 vCPUs (AMD EPYC, Intel Xeon).", "r²SCAN+rVV10 points of a first look at a cluster (first steps chosen on PET-MAD-S v1.6.0, corrected to them), in the DFT code, 4 runs (109 atoms): 123 to 251 s each on 8 vCPUs (Intel Xeon).", "r²SCAN+rVV10 points of a first look at a cluster (first steps chosen on PET-OMat-S v1.0.0, corrected to them), in the DFT code, 5 runs (109 atoms): 82 to 128 s each on 8 vCPUs (AMD EPYC, Intel Xeon).", "r²SCAN+rVV10 points that relax a cluster (first steps chosen on PET-OMat-S v1.0.0, corrected to them), in the DFT code (109 atoms): 427 s on 8 vCPUs (Intel Xeon).", "r²SCAN+rVV10 points that relax a cluster, with the search for lower states (first steps chosen on PET-MAD-S v1.6.0, corrected to them), in the DFT code (109 atoms): 792 s on 32 vCPUs (AMD EPYC).", "r²SCAN+rVV10 points that relax a cluster, with the search for lower states (first steps chosen on PET-OMat-S v1.0.0, corrected to them), in the DFT code (109 atoms): 443 s on 32 vCPUs (AMD EPYC).", "RPBE points that relax a cluster, with the search for lower states (first steps chosen on PET-MAD-S v1.6.0, corrected to them), in the DFT code (109 atoms): 520 s on 32 vCPUs (Intel Xeon).", "PBEsol points that relax a cluster, with the search for lower states (first steps chosen on PET-MAD-S v1.6.0, corrected to them), in the DFT code (109 atoms): 184 s on 32 vCPUs (AMD EPYC).", "r²SCAN+rVV10 single points of a cluster lifted off its slab, with the search for lower states, in the DFT code, 2 runs (5 atoms): 159 to 180 s each on 8 vCPUs (AMD EPYC, Intel Xeon).", "RPBE points that relax a cluster, with the search for lower states (first steps chosen on PET-OMat-S v1.0.0, corrected to them), in the DFT code (109 atoms): 207 s on 32 vCPUs (AMD EPYC).", "PBEsol points that relax a cluster, with the search for lower states (first steps chosen on PET-OMat-S v1.0.0, corrected to them), in the DFT code (109 atoms): 374 s on 32 vCPUs (AMD EPYC)."]}